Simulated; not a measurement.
{"material": "amorphous Si₄₇Al₃₀La₂₃ oxide", "family": "silicate, aluminate and oxynitride glasses", "design": {"Al": 30, "Mg": 0, "Sr": 0, "La": 23, "Y": 0, "Sc": 0, "Ta": 0, "Ti": 0, "nitrogen": 0}, "nominal_atomic_percent": {"Si": 17.18, "Al": 10.97, "La": 8.41, "O": 63.44}, "method": "One small cell of this glass, which a learned potential quenched from the melt. r²SCAN in the DFT code relaxed the atoms without spin, in a cell whose volume the potential had set, and HSE06 was run on the result. A gap lies between a cell's highest filled and lowest empty levels at Γ, so tail and defect states count. The formation energy is from the elements' crystals and O₂ and N₂ molecules, with no correction. The quench is many orders of magnitude faster than any real melt's, and the glass has no hydrogen or pores, so a deposited film may be denser or lighter. This composition may crystallise or unmix when it is really melted.", "check_against_measurements": "None of these values has been checked against measurements.", "atoms_in_the_cell": {"Al": 9, "La": 7, "O": 52, "Si": 14}, "shows_crystalline_order": false, "formation_energy_ev_per_atom": -3.196, "r2scan_gap_ev": 3.736, "hse06_gap_ev": 5.445, "relaxation": {"converged": true, "steps": 7, "energy_change_ev": -0.104, "largest_force_left_ev_per_angstrom": 0.042}, "structure_from_the_learned_potential": {"cubic_cell_side_angstrom": 10.55, "positions_angstrom": {"Al": [[3.235, 0.401, 4.355], [0.552, 6.963, 5.494], [0.115, 1.489, 8.474], [4.011, 8.438, 3.511], [8.094, 6.665, 1.252], [3.41, 5.967, 6.231], [2.841, 5.342, 9.295], [7.376, 9.973, 6.219], [6.861, 3.811, 1.197]], "La": [[9.864, 9.458, 2.837], [3.46, 4.585, 2.724], [8.028, 4.051, 8.185], [4.194, 3.016, 6.606], [6.082, 9.006, 9.166], [1.991, 9.163, 9.708], [10.284, 4.04, 0.974]], "O": [[4.068, 2.255, 8.809], [3.551, 9.226, 7.976], [1.603, 1.434, 9.453], [0.434, 7.389, 3.726], [4.224, 9.625, 0.162], [2.185, 7.084, 5.938], [1.534, 6.526, 9.662], [7.132, 6.509, 4.987], [9.284, 0.116, 1.05], [4.99, 6.705, 6.499], [1.289, 5.581, 1.939], [3.643, 4.705, 4.974], [5.125, 5.549, 1.513], [8.12, 7.655, 2.702], [1.539, 0.607, 3.974], [8.912, 3.379, 5.396], [6.254, 4.287, 6.459], [9.674, 6.861, 0.514], [10.521, 5.333, 5.953], [3.01, 7.145, 2.952], [6.394, 4.466, 10.115], [3.739, 9.276, 5.058], [5.643, 8.037, 3.389], [1.189, 8.411, 1.455], [10.462, 2.927, 7.404], [6.751, 7.056, 0.104], [5.63, 3.248, 2.32], [3.043, 4.887, 7.623], [0.844, 2.715, 2.441], [0.088, 10.327, 7.988], [7.096, 1.878, 3.931], [2.529, 3.851, 10.31], [9.657, 1.315, 4.017], [10.229, 7.964, 8.79], [3.572, 10.018, 2.707], [3.407, 1.499, 0.818], [8.181, 9.219, 7.589], [0.979, 2.987, 5.025], [3.412, 0.755, 6.196], [4.318, 6.273, 9.671], [7.911, 2.436, 0.917], [8.122, 4.957, 1.654], [7.394, 6.183, 7.665], [5.674, 0.647, 1.974], [10.217, 8.336, 6.161], [5.708, 9.936, 6.784], [4.386, 1.75, 4.021], [9.307, 1.876, 9.52], [7.18, 0.232, 9.934], [9.852, 5.125, 9.238], [8.029, 1.041, 6.18], [7.676, 9.173, 4.691]], "Si": [[6.419, 5.95, 6.385], [8.359, 1.07, 0.104], [4.074, 9.847, 6.59], [5.723, 1.843, 3.084], [2.946, 2.273, 9.946], [10.442, 3.742, 5.982], [8.379, 1.914, 4.892], [7.093, 7.806, 3.991], [10.431, 6.586, 9.647], [5.585, 5.862, 0.019], [0.655, 1.93, 3.816], [9.791, 8.976, 7.561], [1.443, 7.128, 2.443], [4.23, 0.167, 1.349]]}}, "structure_relaxed_by_dft": {"cubic_cell_side_angstrom": 10.55, "positions_angstrom": {"Al": [[3.236, 0.397, 4.357], [0.526, 6.95, 5.522], [0.152, 1.47, 8.467], [4.015, 8.436, 3.5], [8.104, 6.673, 1.23], [3.379, 5.979, 6.248], [2.835, 5.322, 9.304], [7.365, 9.956, 6.206], [6.883, 3.819, 1.191]], "La": [[9.881, 9.447, 2.885], [3.469, 4.585, 2.75], [7.962, 4.159, 8.178], [4.2, 3.024, 6.607], [6.097, 9.036, 9.18], [1.997, 9.145, 9.678], [10.296, 4.024, 0.963]], "O": [[4.098, 2.274, 8.811], [3.557, 9.204, 7.97], [1.651, 1.378, 9.436], [0.428, 7.356, 3.751], [4.233, 9.627, 0.161], [2.135, 7.1, 6.036], [1.516, 6.515, 9.657], [7.132, 6.531, 4.965], [9.289, 0.105, 1.103], [4.967, 6.73, 6.452], [1.301, 5.579, 1.949], [3.603, 4.715, 4.989], [5.155, 5.586, 1.573], [8.128, 7.67, 2.68], [1.533, 0.599, 3.979], [8.91, 3.36, 5.425], [6.247, 4.33, 6.46], [9.675, 6.883, 0.487], [10.516, 5.309, 6.014], [2.994, 7.132, 3.006], [6.372, 4.495, 10.133], [3.747, 9.272, 5.05], [5.644, 8.043, 3.35], [1.185, 8.411, 1.499], [10.539, 2.879, 7.386], [6.74, 7.077, 0.098], [5.629, 3.24, 2.284], [3.071, 4.877, 7.635], [0.823, 2.661, 2.405], [0.105, 10.301, 7.98], [7.094, 1.883, 3.919], [2.505, 3.825, 10.3], [9.648, 1.314, 4.019], [10.229, 7.949, 8.753], [3.558, 10.019, 2.694], [3.422, 1.5, 0.81], [8.173, 9.23, 7.592], [0.969, 3.013, 4.977], [3.393, 0.746, 6.201], [4.296, 6.275, 9.708], [7.943, 2.441, 0.912], [8.15, 4.967, 1.631], [7.366, 6.253, 7.632], [5.679, 0.636, 1.965], [10.168, 8.338, 6.132], [5.697, 9.934, 6.781], [4.393, 1.746, 4.007], [9.383, 1.842, 9.56], [7.223, 0.229, 9.962], [9.839, 5.125, 9.228], [8.007, 1.023, 6.166], [7.668, 9.174, 4.671]], "Si": [[6.393, 5.989, 6.349], [8.412, 1.069, 0.126], [4.065, 9.845, 6.586], [5.725, 1.843, 3.064], [2.962, 2.264, 9.931], [10.451, 3.719, 5.993], [8.375, 1.913, 4.896], [7.092, 7.811, 3.958], [10.417, 6.582, 9.623], [5.567, 5.886, 0.064], [0.645, 1.925, 3.804], [9.781, 8.975, 7.544], [1.439, 7.117, 2.472], [4.233, 0.17, 1.345]]}}, "run_times": ["a learned potential's quench at 7 K/ps in LAMMPS, 4 melts to a run, 4 runs (402 atoms): 2,874 to 3,466 s each on 4 vCPUs (AMD EPYC).", "a learned potential's quench of 6 small cells in LAMMPS (82 atoms): 169 s on 4 vCPUs (AMD EPYC).", "r²SCAN relaxation, 6 runs (82 atoms): 34 to 55 s each on 16 vCPUs (Intel Xeon).", "r²SCAN single point, 6 runs (82 atoms): 8 to 14 s each on 16 vCPUs (Intel Xeon).", "HSE06 single point, 6 runs (82 atoms): 18 to 44 s each on 16 vCPUs (Intel Xeon)."]}